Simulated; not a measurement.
{"material": "Fm-3m Pb(100) on I4₁/a HfGeO₄(001)", "family": "metals on semiconductors and insulators", "design": {"substrate": "HfGeO4", "film": "Pb", "fit": 1}, "method": "One abrupt interface between two stoichiometric slabs in vacuum, at 0 K, with the film strained to the substrate. Indices are on the axes of each space group's standard setting. Each crystal was relaxed beforehand in r²SCAN+rVV10 in VASP. The learned potential PET-MAD ranked its faces and endings, and with D3 chose the arrangement, and but for magnetic metals and some other magnets set the film's thinning and inner displacements and each slab's far face, which DFT holds as they are. r²SCAN+rVV10 in our DFT code (PAW, 480 eV, dipole correction) relaxed up to 6 Å on each side of the interface, and the same atoms of each slab alone, for up to three pairs of endings. The values are those of the pair with the highest work of separation less the cost of its two cuts, which is the potential's less what the bare slabs gain in DFT. Band edges are those of the unstrained bulk crystals in HSE06, plus any spin–orbit shift from r²SCAN in VASP, lined up by the atoms' potentials in each slab's middle, and followed to the interface along any field there.", "check_against_measurements": {"summary": "The barriers were compared with published measurements on 249 pairs, whatever face was measured and with a pair's two barriers related by its measured gap, and were 0.45 eV off for electrons and 0.53 for holes (root mean square), with the largest misses on wide gaps. Their differences between two substrates under one metal beat predicting none, though for electrons only narrowly without the gaps of over 5 eV, but those between two metals on one substrate didn't: they were 0.44 eV off against 0.38, though 70% of those measured at 0.2 eV or more had the right sign. The works were compared with those of 62 pairs, mostly from liquid drops on ceramics or glass and then raised by 28% (the median by which the solid metals' calculated surface energies exceed their liquids' measured surface tensions), and were 0.76 J/m² too high on average, most of all on nitrides, SiC and diamond, and their differences were worse than predicting none (1.04 against 0.54 J/m²). The dipole is unchecked. Where two metals' barriers were calculated to differ by 0.65 eV or more, the measured difference was typically a third of that, so a ranking of metals is the calculation's, and may not hold in real contacts. The 25 electron barriers that were calculated at 0.6 eV or less, with 1.5 eV or more for holes, were 0.5 eV too low on average. About a fifth of the library was added after this comparison: most of its magnets, ordered alloys and semimetals, every crystal of over 24 atoms, and those with Pr, Nd or a noble gas. Eleven electron barriers with those metals, seven of them Cr's, were then 0.77 eV off, or 0.43 without Cr on BN, which was 2.2 eV too low. Three more were stopped unfinished.", "properties": {"electron barrier": {"bar": "missed, with an error in a change of substrate of 0.63 eV, against a bar of 0.40 and 1.31 for predicting no change", "least_change_taken_as_resolved": "0.65 eV"}, "hole barrier": {"bar": "missed, with an error in a change of substrate of 0.80 eV, against a bar of 0.40 and 1.71 for predicting no change", "least_change_taken_as_resolved": "0.8 eV"}}, "failed": {"a barrier's change between two metals on one substrate": "an error of 0.44 eV, against a bar of 0.40 and 0.38 for predicting no change", "work of separation": "an error in a change of 1.04 J/m², against a bar of 0.45 and 0.54 for predicting no change"}}, "known_limit": "Against measurements of liquid metals on crystals with a gap, this method's works of separation did worse than predicting no change. They are those of ideal, clean faces, and can be many times the measured ones, above all on diamond, SiC and nitrides. Our DFT code often warns that a k-mesh, which is shifted off Γ, lacks the crystal's symmetry. For 107 bulk crystals with that warning, the HSE06 gaps were within 0.1 eV of VASP's. Its effect on the slabs is untested.", "warnings": ["Nothing tests how far the two crystals would react in time, or whether this interface could be grown. Other faces, endings or oxygen contents can give very different values."], "substrate": {"formula": "HfGeO4", "space_group": "I4_1/a", "lattice_lengths_A": [4.846, 4.846, 10.453], "face": "(001)", "cells_in_the_ending": 1, "outer_planes_before_relaxing": "O₂, HfGe at 0.9 Å, O₂ at 1.7 Å, O₂ at 2.6 Å", "on_the_relaxed_bare_face": "each element's outermost atom lies at a depth of 0.0 Å for O, 0.7 Å for Ge and 1.0 Å for Hf", "hse06_gap_eV": 6.24, "r2scan_rvv10_gap_without_spin_orbit_coupling_eV": 5.04, "spin_orbit_coupling_included": true, "bare_ionisation_energy_eV": 8.93, "bare_electron_affinity_eV": 2.69}, "film": {"formula": "Pb", "space_group": "Fm-3m", "lattice_lengths_A": [4.963, 4.963, 4.963], "face": "(100)", "cells_in_the_ending": 1, "outer_planes_before_relaxing": "Pb, Pb at 2.5 Å", "note": "The lattice lengths are the unstrained crystal's, and the bare levels the strained film's.", "bare_work_function_eV": 3.76}, "fit": "2 cells of Pb(100) on 1 of HfGeO₄(001), with [010] along [100], in 23.5 Å² and 52 atoms; the film is strained by −2.4% and −2.4% in the plane and +4.3% along its normal", "values": {"electron_barrier_eV": 0.99, "hole_barrier_eV": 5.25, "work_of_separation_J_per_m2": 0.36, "shortest_distance_across_A": 2.98, "interface_dipole_eV": 0.08}, "standard_errors": {}, "definitions": {"electron_barrier_eV": "The substrate's conduction edge less the Fermi level.", "hole_barrier_eV": "The Fermi level less the substrate's valence edge.", "work_of_separation_J_per_m2": "The energy to part the interface into two relaxed slabs, with the film still strained.", "shortest_distance_across_A": "The shortest distance between an atom of the substrate and one of the film.", "interface_dipole_eV": "How far joining raises the film's levels against the substrate's, from where a common vacuum level puts them."}, "search": ["the learned potential PET-MAD, with D3's dispersion, relaxed 32 placings, and has a work of separation of 0.61 J/m² for this one", "HfGeO₄ ends, before relaxing and in one cell of its face, in O₂, HfGe at 0.9 Å, O₂ at 1.7 Å, O₂ at 2.6 Å"], "other_endings": [], "bonding": "shortest distance across 2.98 Å (Pb–O, the film's atom first); contacts within 1.17 times their covalent radii and 0.7 Å of both atoms' shortest: none", "structure": {"cell_A": [[4.846, 0.0, 0.0], [0.0, 4.846, 0.0], [0.0, 0.0, 44.8]], "symbols": "O O Hf Ge O O O O Hf Ge O O O O Hf Ge O O O O Hf Ge O O O O Hf Ge O O O O Hf Ge O O O O Hf Ge O O Pb Pb Pb Pb Pb Pb Pb Pb Pb Pb", "substrate_atoms": 42, "positions_from_the_learned_potential_A": [[3.8, 3.6, 7.09], [1.05, 1.24, 7.09], [2.42, 2.42, 8.07], [0.0, 4.84, 7.81], [3.6, 0.88, 8.76], [1.24, 3.97, 8.76], [1.32, 1.58, 9.78], [3.52, 3.27, 9.78], [2.42, 4.84, 10.6], [4.85, 2.42, 10.6], [0.84, 3.73, 11.45], [4.0, 1.12, 11.45], [1.58, 1.12, 12.36], [3.26, 3.72, 12.36], [0.0, 0.0, 13.23], [2.42, 2.42, 13.23], [1.12, 3.26, 14.09], [3.72, 1.58, 14.09], [3.72, 4.01, 14.98], [1.12, 0.84, 14.98], [0.0, 2.42, 15.84], [2.42, 0.0, 15.84], [3.26, 1.3, 16.7], [1.58, 3.54, 16.7], [4.01, 3.54, 17.59], [0.84, 1.3, 17.59], [2.42, 2.42, 18.45], [0.0, 0.0, 18.45], [3.55, 0.84, 19.35], [1.29, 4.01, 19.35], [1.32, 1.58, 20.26], [3.53, 3.26, 20.26], [2.42, 0.0, 21.06], [0.0, 2.42, 21.06], [0.84, 3.73, 21.94], [4.0, 1.12, 21.94], [1.55, 1.17, 22.96], [3.29, 3.68, 22.96], [4.84, 0.0, 23.59], [2.42, 2.43, 23.86], [1.18, 3.46, 24.64], [3.66, 1.39, 24.64], [1.17, 3.66, 37.71], [1.17, 1.24, 35.23], [1.17, 3.66, 32.55], [1.17, 1.24, 29.98], [1.17, 3.66, 27.41], [3.6, 1.24, 37.71], [3.6, 3.66, 35.23], [3.6, 1.24, 32.55], [3.59, 3.66, 29.98], [3.6, 1.24, 27.41]], "relaxed_positions_A": [[3.8, 3.6, 7.09], [1.05, 1.24, 7.09], [2.42, 2.42, 8.07], [0.0, 4.84, 7.81], [3.6, 0.88, 8.76], [1.24, 3.97, 8.76], [1.32, 1.58, 9.78], [3.52, 3.27, 9.78], [2.42, 4.84, 10.6], [4.85, 2.42, 10.6], [0.84, 3.73, 11.45], [4.0, 1.12, 11.45], [1.58, 1.12, 12.36], [3.26, 3.72, 12.36], [0.0, 0.0, 13.23], [2.42, 2.42, 13.23], [1.12, 3.26, 14.09], [3.72, 1.58, 14.09], [3.72, 4.01, 14.98], [1.12, 0.84, 14.98], [0.0, 2.42, 15.84], [2.42, 0.0, 15.84], [3.26, 1.3, 16.7], [1.58, 3.54, 16.7], [4.01, 3.54, 17.59], [0.84, 1.3, 17.59], [2.42, 2.42, 18.45], [0.0, 0.0, 18.45], [3.54, 0.84, 19.31], [1.3, 4.01, 19.31], [1.31, 1.58, 20.23], [3.54, 3.26, 20.23], [2.42, 0.0, 21.08], [0.0, 2.42, 21.08], [0.84, 3.74, 21.9], [4.0, 1.1, 21.9], [1.54, 1.17, 22.91], [3.3, 3.68, 22.91], [4.85, -0.0, 23.62], [2.42, 2.42, 23.85], [1.18, 3.45, 24.58], [3.67, 1.4, 24.58], [1.17, 3.66, 37.87], [1.17, 1.24, 35.39], [1.17, 3.66, 32.71], [1.15, 1.24, 30.01], [1.15, 3.68, 27.55], [3.59, 1.24, 37.87], [3.59, 3.66, 35.39], [3.59, 1.24, 32.71], [3.58, 3.68, 30.02], [3.61, 1.22, 27.55]], "largest_force_eV_per_A": 0.02}, "run_times": ["structure search with the learned potential PET-MAD and D3 (52 atoms): 124 s on 16 vCPUs (AMD EPYC).", "r²SCAN+rVV10 potentials and edges of a bulk crystal in our DFT code (12 atoms): 6 s on 16 vCPUs (AMD EPYC).", "HSE06 band edges of a bulk crystal in our DFT code (12 atoms): 11 s on 16 vCPUs (AMD EPYC).", "r²SCAN+rVV10 relaxation of a slab in our DFT code, 3 runs (10 to 52 atoms): 33 to 196 s each on 16 vCPUs (Intel Xeon).", "r²SCAN+rVV10 single point of a slab in our DFT code, 3 runs (10 to 52 atoms): 12 to 263 s each on 16 vCPUs (Intel Xeon)."]}